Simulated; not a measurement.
{"film": "amorphous In–Ga oxide (In:Ga = 1:5)", "defect": "one added F", "series": "Added F atoms in amorphous In–Ga oxide (In:Ga = 1:5), from site to site", "method": "Plane-wave PAW DFT in our DFT code, at the one k-point (¼, ¼, ¼) and at the film's own fixed lattice. r²SCAN found the structures, with the middle of a smooth cutoff at 330 eV in the searches and then at 540 eV. HSE06, DD-PBE0 and HISS are single points at those structures, at 510 eV. DD-PBE0 has 1/ε∞ = 0.298 of exact exchange, by the film's calculated ε∞, and HISS is a double range-separated hybrid. An even number of electrons was relaxed without spin, and then tested for a lower magnetic state in r²SCAN, but not in the hybrids. \"HSE06, relaxed\" is no single point, but has each structure converged again in HSE06. At each charge DFT relaxed starting structures about the site. Where a first round of those gave a form of the wanted sort, with an even number of electrons, a learned potential proposed more. The lowest form of that sort was taken, which needn't be the lowest in the cell. Where hops were searched, it then settled, step by step, into any lower minimum that it reaches with its charge kept, either over less than 0.2 eV or, if that minimum is no hop away, by a way no higher than its lowest hop. The film wasn't annealed about it. Only the ion F⁻ was searched, between the film's atoms or in the place of an O that it pushes out. The first starts lay within about 3.5 Å of the chosen O, and were followed wherever they relaxed to. A hop moves the defect by over 1.5 Å, or changes which anions are bonded to each other. It keeps its charge all the way, and in r²SCAN has a barrier back of at least 0.15 eV. Ways on which the charge leaves for a band weren't aimed at, and don't count. A move of under 2.5 Å counts only if the ion both loses a metal and gains one. Changing places with an O was hardly searched. A hop may only cross the void that it's in, and leaving that can take several times as much, so the lowest doesn't show how mobile it is. A hop's barrier is r²SCAN's highest saddle over the start, with no zero-point energy or correction for images. Where it has several, those within 0.1 eV of that one were tested too, and some lower ones, as where its prefactor is large. Its rate adds the waiting time over any of them that lengthens the wait by a quarter or more in some method. An untested one may still be the slowest. A rate is along that one way, and counts no time in any minimum but the start. A hop's end may fall further. A single hop may be undone, so these aren't the activation energies of diffusion. Climbing-image nudged elastic bands (NEBs) ran towards the likeliest neighbouring minima. A saddle was sought at each hump, and any that converged was relaxed down both sides, until saddles, or NEBs with no hump, joined the two ends, or a few rounds had run. The lowest hops found are given, with each sort of end in turn. Rates are from harmonic transition-state theory with quantum modes and no thermal expansion, times Skodje and Truhlar's tunnelling factor for a parabolic barrier. A prefactor is one saddle's rate divided by exp(−barrier/kT), so it includes the zero-point energy, which the barrier leaves out. Every method's rate has r²SCAN's prefactor, in which any other mode within 15 cm⁻¹ of zero counts as 15. The modes are the whole cell's, at the lower cutoff. Structures and charges are r²SCAN's. A way that was still unjoined after a few rounds of NEBs was dropped, unless those put it under every joined hop, in which case more were run. In, Ga and Zn count as bonded to O, F or N within 2.65, 2.35 and 2.5 Å, and to Cl within 0.35 more. Two anions are bonded within 2.1 Å, or 2.3 with Cl. A metal's count of O leaves out an added O₂. Its bond to O is broken or made if it passes that length by 0.15 Å on both sides.", "film's_making": "The film is modelled by 8 cubic, periodic and stoichiometric cells of 180 atoms, with no surface and no hydrogen of their own. A learned potential cooled each from a melt, at 10 K/ps from 1,900 to 700 K, at no pressure. r²SCAN relaxed the cells to zero pressure, though a cube keeps a shear stress of about 1 GPa, and aged them: it put a vacancy (neutral, and +2) or a proton at each O, or a hydride beside each metal atom, relaxed, undid that and relaxed again, and kept any form that was over 0.04 eV lower with no O–O or metal–metal bond. A wider search can still find lower ones. A sputtered or ALD film isn't made so, and its structure may differ.", "known_errors": "At 14 sites of seven such defects in two compositions, r²SCAN's search was repeated with about twice the starts and paths. Two, of F and Cl in an O's place, found lower starts and hadn't ended. Of the others' 14 lowest barriers, eight stayed within 0.05 eV, and six fell, by 3 to 23%, so a lower hop is often missed. Converged again in cells four times as large, in r²SCAN at the lower cutoff, 13 barriers moved by 0.06 eV (root mean square; 4% of their mean), and one of them by about 20%. Another, which moves 26 atoms, didn't converge there. At the same structures, 94 r²SCAN barriers, none of them O₂'s, differed in VASP by 0.05 eV (root mean square; 4% of their mean), and the oxide ion's by 9%. Against the RPA at the same structures, 131 barriers of F, Cl, N₂ and the oxide ion differed by 8% in r²SCAN, 4% in HSE06, 5% in DD-PBE0 and 14% in HISS (root mean squares, over their mean of 1.3 eV). These defects' prefactors weren't tested, and nor was the harmonic approximation.", "lab_check": "We know of no measured barrier or rate that is surely this defect's, so these values are unchecked.", "cell": {"atoms": "In12 Ga60 O108", "side_Å": 13.06, "film's_density_g/cm³": 5.5}, "site": "cell 3, site 161, an O that was chosen at random, apart from its cell's others", "charges": [{"charge": "−1", "start": {"it_is": "a fluoride ion", "its_anions": [{"atom": "F", "its_metals_(and_how_many_O_each_has)": "Ga at 2.08 Å (4 O), Ga at 2.09 Å (4 O)", "Bader_charge_e": -0.81}]}, "search": "42 relaxations at neighbouring places, 36 NEBs and 29 saddles, some of which may be the same", "hops": [{"hop": "F moves to another place", "its_move_Å": 1.88, "its_metals": {"kept": "Ga", "lost": "Ga", "gained": "In"}, "saddles_on_the_way": 2, "at_the_highest": "a rearrangement on the way", "film's_change": {"furthest_move": "F by 1.88 Å", "move_over_0.5_Å": "1 F, 8 O and 2 Ga", "bonds_broken": "2 In–O and 6 Ga–O", "bonds_made": "1 In–O and 4 Ga–O"}, "saddle": {"its_unstable_mode_moves_most": "O", "its_anions": [{"atom": "F", "its_metals_(and_how_many_O_each_has)": "Ga at 1.90 Å (4 O), In at 2.34 Å (5 O)", "Bader_charge_e": -0.8}], "moving_O's_metals": "Ga at 1.81 Å (4 O), Ga at 1.86 Å (4 O), Ga at 2.32 Å (5 O)", "atoms_within_3.5_Å_of_the_moving_O_xyz": "O 0.00 0.00 0.00; Ga 0.14 1.66 0.71; Ga 0.85 -0.24 -1.63; Ga -1.97 -0.84 -0.90; O -0.59 -1.58 -1.79; F 2.34 0.78 -1.05; O -2.44 -1.01 0.85; O -0.32 2.78 -0.59; O -0.93 1.71 2.30; O 0.03 -0.96 2.96; Ga -1.48 -1.66 2.25; O 1.96 2.25 1.11; O 0.33 0.91 -3.05; O -2.57 0.61 -1.91; O 1.73 -2.65 0.88; Ga 1.68 -1.77 2.50", "imaginary_wavenumber_cm⁻¹": 69}, "end": {"it_is": "a fluoride ion", "its_anions": [{"atom": "F", "its_metals_(and_how_many_O_each_has)": "Ga at 1.86 Å (4 O), In at 2.33 Å (5 O)", "Bader_charge_e": -0.79}]}, "end_over_the_start_eV": {"r²SCAN": 0.46, "HSE06": 0.45, "DD-PBE0": 0.44, "HISS": 0.44, "HSE06, relaxed": 0.44}, "barrier_eV": {"r²SCAN": 0.81, "HSE06": 0.82, "DD-PBE0": 0.83, "HISS": 0.83, "HSE06, relaxed": 0.81}, "barrier's_range_across_methods": {"eV": 0.02, "percent_of_their_mean": 3}, "zero-point_change_eV": 0.01, "rates": {"100 °C": {"prefactor_THz": 1.6, "log10_of_the_rate_per_second": {"r²SCAN": 1.3, "HSE06": 1.1, "DD-PBE0": 1.0, "HISS": 1.0, "HSE06, relaxed": 1.3}, "range_in_decades": 0.3}, "250 °C": {"prefactor_THz": 1.8, "log10_of_the_rate_per_second": {"r²SCAN": 4.5, "HSE06": 4.3, "DD-PBE0": 4.2, "HISS": 4.2, "HSE06, relaxed": 4.4}, "range_in_decades": 0.2}, "400 °C": {"prefactor_THz": 1.8, "log10_of_the_rate_per_second": {"r²SCAN": 6.2, "HSE06": 6.1, "DD-PBE0": 6.0, "HISS": 6.0, "HSE06, relaxed": 6.2}, "range_in_decades": 0.2}}}, {"hop": "F moves to another place", "its_move_Å": 2.27, "its_metals": {"kept": "none", "lost": "Ga2", "gained": "InGa"}, "saddles_on_the_way": 1, "film's_change": {"furthest_move": "F by 2.27 Å", "move_over_0.5_Å": "1 F, 4 O and 1 Ga", "bonds_broken": "1 In–O and 4 Ga–O", "bonds_made": "4 Ga–O"}, "saddle": {"its_unstable_mode_moves_most": "F", "its_anions": [{"atom": "F", "its_metals_(and_how_many_O_each_has)": "Ga at 1.90 Å (4 O)", "Bader_charge_e": -0.8}], "atoms_within_3.5_Å_of_the_moving_F_xyz": "F 0.00 0.00 0.00; Ga -0.86 -0.97 -1.39; O 0.98 -1.18 -1.83; O -2.28 -1.03 -0.03; O 0.00 2.35 1.07; In 1.48 2.33 -0.34; Ga 2.54 -0.52 -1.12; O 2.75 -0.77 0.67; Ga -1.67 -1.97 1.43; O -1.39 0.18 -2.81; O 0.78 2.25 -2.27", "imaginary_wavenumber_cm⁻¹": 106}, "end": {"it_is": "a fluoride ion", "its_anions": [{"atom": "F", "its_metals_(and_how_many_O_each_has)": "Ga at 1.96 Å (4 O), In at 2.13 Å (5 O)", "Bader_charge_e": -0.8}]}, "end_over_the_start_eV": {"r²SCAN": 0.98, "HSE06": 0.94, "DD-PBE0": 0.92, "HISS": 0.9, "HSE06, relaxed": 0.93}, "barrier_eV": {"r²SCAN": 1.19, "HSE06": 1.14, "DD-PBE0": 1.15, "HISS": 1.15, "HSE06, relaxed": 1.14}, "barrier's_range_across_methods": {"eV": 0.05, "percent_of_their_mean": 5}, "zero-point_change_eV": 0.02, "rates": {"100 °C": {"prefactor_THz": 4.8, "log10_of_the_rate_per_second": {"r²SCAN": -3.4, "HSE06": -2.7, "DD-PBE0": -2.8, "HISS": -2.8, "HSE06, relaxed": -2.7}, "range_in_decades": 0.7}, "250 °C": {"prefactor_THz": 5.7, "log10_of_the_rate_per_second": {"r²SCAN": 1.3, "HSE06": 1.8, "DD-PBE0": 1.7, "HISS": 1.7, "HSE06, relaxed": 1.8}, "range_in_decades": 0.5}, "400 °C": {"prefactor_THz": 6.1, "log10_of_the_rate_per_second": {"r²SCAN": 3.9, "HSE06": 4.2, "DD-PBE0": 4.2, "HISS": 4.2, "HSE06, relaxed": 4.3}, "range_in_decades": 0.4}}}], "barriers_of_the_other_hops_that_were_found,_in_r²SCAN_at_the_lower_cutoff_eV": [1.45, 1.81, 2.4, 2.69, 2.7, 2.75, 2.84], "notes": ["While its hops were searched, it settled 0.17 eV under the first search's lowest form, in r²SCAN, and they start from there."]}], "note_on_the_runs": "A run of rough relaxations has up to four, with the time of all and the steps of the longest.", "run_times": ["rough r²SCAN relaxations of a search, in our DFT code, 12 runs (181 atoms): 183 to 1,293 s each on 4 vCPUs (AMD EPYC, AMD EPYC 9755, Intel Xeon).", "rough r²SCAN bands, with their saddles and descents, in our DFT code, 36 runs (181 atoms): 201 to 5,197 s each on 4 vCPUs (AMD EPYC, AMD EPYC 9755, Intel Xeon).", "r²SCAN saddle search and single point, in our DFT code, 2 runs (181 atoms): 307 to 417 s each on 8 vCPUs (AMD EPYC 9755, Intel Xeon).", "single points in HSE06, DD-PBE0, HISS, with the search for lower states, in our DFT code, 4 runs (181 atoms): 40 to 42 s each on one H100.", "HSE06 saddle search and single point, in our DFT code, 2 runs (181 atoms): 28 to 30 s each on one H100.", "r²SCAN relaxation and single point, in our DFT code, 2 runs (181 atoms): 347 to 646 s each on 8 vCPUs (Intel Xeon).", "HSE06 relaxation and single point, in our DFT code, 2 runs (181 atoms): 22 s each on one H100.", "the whole cell's rough r²SCAN force constants, by finite differences, in our DFT code, 3 runs (181 atoms): 227 to 232 s each on one H100."]}